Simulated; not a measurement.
{"series": "Diffusion of Zr along the Σ5 (210)[001] symmetric tilt boundary of metals", "what_changes": "the host", "about": "These values are gathered from the members' own records, and the series may have further members that aren't given here. A pair of members is compared in the methods that have both. The methods disagree on it if two put it in opposite orders, each by more than any stated margin, and it's otherwise too close to tell if one is within that margin. Signs are counted likewise. A percentage is null where the mean size is within the margin. Agreement between methods doesn't show that they're right.", "quantities": [{"quantity": "activation energy in the easiest direction, in eV", "methods_and_checks": ["r²SCAN forms and saddles in the DFT code, from a learned potential's search, with the other methods as single points on those structures, scaled to their own lattices. They're at 0 K, with one defect in a small periodic cell. Each activation energy counts from the lowest state in its own cell, so a boundary that binds the mover can have a higher one than the crystal and still carry more. H, B, C, N and O were made to travel only as interstitials. This sort missed its lab check, of activation energies in metals. Differences between guests in one metal were off by 0.41 eV, or 148% of their measured size. Differences between metals' self-diffusion were off by 0.50 eV, or 54% of their measured size. Most guests' measurements are of the triple product, which includes segregation, and were compared with the route's top over the guest in the perfect crystal. The median of three of our higher-energy boundaries stood for a polycrystal. Each was taken in its easiest direction, though a real polycrystal needs the harder ones too."], "members": [{"member": "Al (fcc)", "note": "For Zr in place of Al, with one Al vacancy, at the boundary: in this narrow cell it can travel through its periodic image, by a closed row of displaced atoms or by leaving a part of itself behind, which is no lone defect's route. Such forms, and the hops whose proposed paths do so, were set aside. ", "r²SCAN": 1.57, "PBEsol": 1.29, "RPBE": 1.27}, {"member": "Cu (fcc)", "r²SCAN": 1.67, "PBEsol": 1.77, "RPBE": 1.43}, {"member": "Mo (bcc)", "note": "For Zr in place of Mo, with one Mo vacancy, at the boundary: its highest hop along [001] moves 5 atoms at once, by 10.3 Å in all, in a cell only 7.0 Å wide, so its barrier may depend on that width. For Zr as an interstitial, or on a site beside an interstitial Mo atom, at the boundary: in this narrow cell it can travel through its periodic image, by a closed row of displaced atoms or by leaving a part of itself behind, which is no lone defect's route. Such forms, and the hops whose proposed paths do so, were set aside. ", "r²SCAN": 3.3, "PBEsol": 3.32, "RPBE": 3.08}, {"member": "Rh (fcc)", "r²SCAN": 2.27, "PBEsol": 2.45, "RPBE": 2.09}], "agreement": {"margin": 0.05, "all methods": {"on_each_member's_sign": {"agree": 4, "disagree": 0}, "on_each_pair's_order": {"agree": 6, "disagree": 0}}, "PBEsol against r²SCAN": {"on_each_member's_sign": {"agree": 4, "disagree": 0}, "on_each_pair's_order": {"agree": 6, "disagree": 0}, "mean_difference": 0.005, "mean_absolute_difference_as_percent_of_the_mean_size": 6.6, "mean_absolute_difference_in_changes_between_members_as_percent_of_their_mean_size": 25.2}, "RPBE against r²SCAN": {"on_each_member's_sign": {"agree": 4, "disagree": 0}, "on_each_pair's_order": {"agree": 6, "disagree": 0}, "mean_difference": -0.235, "mean_absolute_difference_as_percent_of_the_mean_size": 10.7, "mean_absolute_difference_in_changes_between_members_as_percent_of_their_mean_size": 6.6}}}, {"quantity": "segregation energy of the lowest state, in eV (negative where it's bound)", "methods_and_checks": [{"for": ["Al (fcc)"], "about": "r²SCAN forms and saddles in the DFT code, from a learned potential's search, with the other methods as single points on those structures, scaled to their own lattices. They're at 0 K, with one defect in a small periodic cell. Each activation energy counts from the lowest state in its own cell, so a boundary that binds the mover can have a higher one than the crystal and still carry more. H, B, C, N and O were made to travel only as interstitials. This sort missed its lab check, of activation energies in metals. Differences between guests in one metal were off by 0.41 eV, or 148% of their measured size. Differences between metals' self-diffusion were off by 0.50 eV, or 54% of their measured size. Most guests' measurements are of the triple product, which includes segregation, and were compared with the route's top over the guest in the perfect crystal. The median of three of our higher-energy boundaries stood for a polycrystal. Each was taken in its easiest direction, though a real polycrystal needs the harder ones too. The perfect crystal's energy, from which a segregation energy counts, is corrected to a cell of 256 sites, by r²SCAN's change there, in every method. Ti in Al still feels its images in these cells. "}, {"for": ["Cu (fcc)", "Mo (bcc)", "Rh (fcc)"], "about": "r²SCAN forms and saddles in the DFT code, from a learned potential's search, with the other methods as single points on those structures, scaled to their own lattices. They're at 0 K, with one defect in a small periodic cell. Each activation energy counts from the lowest state in its own cell, so a boundary that binds the mover can have a higher one than the crystal and still carry more. H, B, C, N and O were made to travel only as interstitials. This sort missed its lab check, of activation energies in metals. Differences between guests in one metal were off by 0.41 eV, or 148% of their measured size. Differences between metals' self-diffusion were off by 0.50 eV, or 54% of their measured size. Most guests' measurements are of the triple product, which includes segregation, and were compared with the route's top over the guest in the perfect crystal. The median of three of our higher-energy boundaries stood for a polycrystal. Each was taken in its easiest direction, though a real polycrystal needs the harder ones too."}], "members": [{"member": "Al (fcc)", "note": "For Zr in place of Al, with one Al vacancy, at the boundary: in this narrow cell it can travel through its periodic image, by a closed row of displaced atoms or by leaving a part of itself behind, which is no lone defect's route. Such forms, and the hops whose proposed paths do so, were set aside. ", "r²SCAN": -0.47, "PBEsol": -0.19, "RPBE": -0.2}, {"member": "Cu (fcc)", "r²SCAN": -1.5, "PBEsol": -1.5, "RPBE": -1.14}, {"member": "Mo (bcc)", "note": "For Zr in place of Mo, with one Mo vacancy, at the boundary: its highest hop along [001] moves 5 atoms at once, by 10.3 Å in all, in a cell only 7.0 Å wide, so its barrier may depend on that width. For Zr as an interstitial, or on a site beside an interstitial Mo atom, at the boundary: in this narrow cell it can travel through its periodic image, by a closed row of displaced atoms or by leaving a part of itself behind, which is no lone defect's route. Such forms, and the hops whose proposed paths do so, were set aside. ", "r²SCAN": -0.73, "PBEsol": -0.66, "RPBE": -0.65}, {"member": "Rh (fcc)", "r²SCAN": -0.61, "PBEsol": -0.73, "RPBE": -0.57}], "agreement": {"margin": 0.05, "all methods": {"on_each_member's_sign": {"agree": 4, "disagree": 0}, "on_each_pair's_order": {"agree": 5, "disagree": 1}}, "PBEsol against r²SCAN": {"on_each_member's_sign": {"agree": 4, "disagree": 0}, "on_each_pair's_order": {"agree": 5, "disagree": 1}, "mean_difference": 0.0575, "mean_absolute_difference_as_percent_of_the_mean_size": 14.2, "mean_absolute_difference_in_changes_between_members_as_percent_of_their_mean_size": 39.6}, "RPBE against r²SCAN": {"on_each_member's_sign": {"agree": 4, "disagree": 0}, "on_each_pair's_order": {"agree": 6, "disagree": 0}, "mean_difference": 0.188, "mean_absolute_difference_as_percent_of_the_mean_size": 22.7, "mean_absolute_difference_in_changes_between_members_as_percent_of_their_mean_size": 35.8}}}, {"quantity": "activation energy in the easiest direction less the perfect crystal's, in eV", "methods_and_checks": ["r²SCAN forms and saddles in the DFT code, from a learned potential's search, with the other methods as single points on those structures, scaled to their own lattices. They're at 0 K, with one defect in a small periodic cell. Each activation energy counts from the lowest state in its own cell, so a boundary that binds the mover can have a higher one than the crystal and still carry more. H, B, C, N and O were made to travel only as interstitials. This sort missed its lab check, of activation energies in metals. Differences between guests in one metal were off by 0.41 eV, or 148% of their measured size. Differences between metals' self-diffusion were off by 0.50 eV, or 54% of their measured size. Most guests' measurements are of the triple product, which includes segregation, and were compared with the route's top over the guest in the perfect crystal. The median of three of our higher-energy boundaries stood for a polycrystal. Each was taken in its easiest direction, though a real polycrystal needs the harder ones too."], "members": [{"member": "Al (fcc)", "note": "For Zr in place of Al, with one Al vacancy, at the boundary: in this narrow cell it can travel through its periodic image, by a closed row of displaced atoms or by leaving a part of itself behind, which is no lone defect's route. Such forms, and the hops whose proposed paths do so, were set aside. ", "r²SCAN": -0.34, "PBEsol": -0.66, "RPBE": -0.5}, {"member": "Cu (fcc)", "r²SCAN": 0.11, "PBEsol": 0.1, "RPBE": 0.05}, {"member": "Mo (bcc)", "note": "For Zr in place of Mo, with one Mo vacancy, at the boundary: its highest hop along [001] moves 5 atoms at once, by 10.3 Å in all, in a cell only 7.0 Å wide, so its barrier may depend on that width. For Zr as an interstitial, or on a site beside an interstitial Mo atom, at the boundary: in this narrow cell it can travel through its periodic image, by a closed row of displaced atoms or by leaving a part of itself behind, which is no lone defect's route. Such forms, and the hops whose proposed paths do so, were set aside. ", "r²SCAN": -1.04, "PBEsol": -0.85, "RPBE": -0.81}, {"member": "Rh (fcc)", "r²SCAN": -1.2, "PBEsol": -1.35, "RPBE": -1.13}], "agreement": {"margin": 0.05, "all methods": {"on_each_member's_sign": {"agree": 3, "disagree": 0, "too_close_to_tell": 1}, "on_each_pair's_order": {"agree": 6, "disagree": 0}}, "PBEsol against r²SCAN": {"on_each_member's_sign": {"agree": 4, "disagree": 0}, "on_each_pair's_order": {"agree": 6, "disagree": 0}, "mean_difference": -0.0725, "mean_absolute_difference_as_percent_of_the_mean_size": 24.9, "mean_absolute_difference_in_changes_between_members_as_percent_of_their_mean_size": 36.1}, "RPBE against r²SCAN": {"on_each_member's_sign": {"agree": 3, "disagree": 0, "too_close_to_tell": 1}, "on_each_pair's_order": {"agree": 6, "disagree": 0}, "mean_difference": 0.02, "mean_absolute_difference_as_percent_of_the_mean_size": 19.3, "mean_absolute_difference_in_changes_between_members_as_percent_of_their_mean_size": 28.1}}}, {"quantity": "activation energy of that mover's dilute flux in the easiest direction less the perfect crystal's, in eV (with the segregation energy counted)", "methods_and_checks": [{"for": ["Al (fcc)"], "about": "r²SCAN forms and saddles in the DFT code, from a learned potential's search, with the other methods as single points on those structures, scaled to their own lattices. They're at 0 K, with one defect in a small periodic cell. Each activation energy counts from the lowest state in its own cell, so a boundary that binds the mover can have a higher one than the crystal and still carry more. H, B, C, N and O were made to travel only as interstitials. This sort missed its lab check, of activation energies in metals. Differences between guests in one metal were off by 0.41 eV, or 148% of their measured size. Differences between metals' self-diffusion were off by 0.50 eV, or 54% of their measured size. Most guests' measurements are of the triple product, which includes segregation, and were compared with the route's top over the guest in the perfect crystal. The median of three of our higher-energy boundaries stood for a polycrystal. Each was taken in its easiest direction, though a real polycrystal needs the harder ones too. The perfect crystal's energy, from which a segregation energy counts, is corrected to a cell of 256 sites, by r²SCAN's change there, in every method. Ti in Al still feels its images in these cells. "}, {"for": ["Cu (fcc)", "Mo (bcc)", "Rh (fcc)"], "about": "r²SCAN forms and saddles in the DFT code, from a learned potential's search, with the other methods as single points on those structures, scaled to their own lattices. They're at 0 K, with one defect in a small periodic cell. Each activation energy counts from the lowest state in its own cell, so a boundary that binds the mover can have a higher one than the crystal and still carry more. H, B, C, N and O were made to travel only as interstitials. This sort missed its lab check, of activation energies in metals. Differences between guests in one metal were off by 0.41 eV, or 148% of their measured size. Differences between metals' self-diffusion were off by 0.50 eV, or 54% of their measured size. Most guests' measurements are of the triple product, which includes segregation, and were compared with the route's top over the guest in the perfect crystal. The median of three of our higher-energy boundaries stood for a polycrystal. Each was taken in its easiest direction, though a real polycrystal needs the harder ones too."}], "members": [{"member": "Al (fcc)", "note": "For Zr in place of Al, with one Al vacancy, at the boundary: in this narrow cell it can travel through its periodic image, by a closed row of displaced atoms or by leaving a part of itself behind, which is no lone defect's route. Such forms, and the hops whose proposed paths do so, were set aside. ", "r²SCAN": -0.81, "PBEsol": -0.85, "RPBE": -0.7}, {"member": "Cu (fcc)", "r²SCAN": -1.39, "PBEsol": -1.4, "RPBE": -1.09}, {"member": "Mo (bcc)", "note": "For Zr in place of Mo, with one Mo vacancy, at the boundary: its highest hop along [001] moves 5 atoms at once, by 10.3 Å in all, in a cell only 7.0 Å wide, so its barrier may depend on that width. For Zr as an interstitial, or on a site beside an interstitial Mo atom, at the boundary: in this narrow cell it can travel through its periodic image, by a closed row of displaced atoms or by leaving a part of itself behind, which is no lone defect's route. Such forms, and the hops whose proposed paths do so, were set aside. ", "r²SCAN": -1.77, "PBEsol": -1.51, "RPBE": -1.46}, {"member": "Rh (fcc)", "r²SCAN": -1.81, "PBEsol": -2.07, "RPBE": -1.7}], "agreement": {"margin": 0.05, "all methods": {"on_each_member's_sign": {"agree": 4, "disagree": 0}, "on_each_pair's_order": {"agree": 5, "disagree": 0, "too_close_to_tell": 1}}, "PBEsol against r²SCAN": {"on_each_member's_sign": {"agree": 4, "disagree": 0}, "on_each_pair's_order": {"agree": 5, "disagree": 0, "too_close_to_tell": 1}, "mean_difference": -0.0125, "mean_absolute_difference_as_percent_of_the_mean_size": 9.9, "mean_absolute_difference_in_changes_between_members_as_percent_of_their_mean_size": 47.0}, "RPBE against r²SCAN": {"on_each_member's_sign": {"agree": 4, "disagree": 0}, "on_each_pair's_order": {"agree": 5, "disagree": 0, "too_close_to_tell": 1}, "mean_difference": 0.208, "mean_absolute_difference_as_percent_of_the_mean_size": 14.4, "mean_absolute_difference_in_changes_between_members_as_percent_of_their_mean_size": 23.4}}}]}